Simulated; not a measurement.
{"material": "P4/mmm Sr₂Nb₅O₉(001) on I4₁/amd HfSiO₄(110)", "family": "metals on semiconductors and insulators", "design": {"substrate": "HfSiO4", "film": "Sr2Nb5O9", "fit": 1}, "method": "One abrupt interface between two stoichiometric slabs in vacuum, at 0 K, with the film strained to the substrate. Indices are on the axes of each space group's standard setting. Each crystal was relaxed beforehand in r²SCAN+rVV10 in VASP. The learned potential PET-MAD ranked its faces and endings, and with D3 chose the arrangement, and but for magnetic metals and some other magnets set the film's thinning and inner displacements and each slab's far face, which DFT holds as they are. r²SCAN+rVV10 in our DFT code (PAW, 480 eV, dipole correction) relaxed up to 6 Å on each side of the interface, and the same atoms of each slab alone, for up to three pairs of endings. The values are those of the pair with the highest work of separation less the cost of its two cuts, which is the potential's less what the bare slabs gain in DFT. Band edges are those of the unstrained bulk crystals in HSE06, plus any spin–orbit shift from r²SCAN in VASP, lined up by the atoms' potentials in each slab's middle, and followed to the interface along any field there.", "check_against_measurements": {"summary": "The barriers were compared with published measurements on 249 pairs, whatever face was measured and with a pair's two barriers related by its measured gap, and were 0.45 eV off for electrons and 0.53 for holes (root mean square), with the largest misses on wide gaps. Their differences between two substrates under one metal beat predicting none, though for electrons only narrowly without the gaps of over 5 eV, but those between two metals on one substrate didn't: they were 0.44 eV off against 0.38, though 70% of those measured at 0.2 eV or more had the right sign. The works were compared with those of 62 pairs, mostly from liquid drops on ceramics or glass and then raised by 28% (the median by which the solid metals' calculated surface energies exceed their liquids' measured surface tensions), and were 0.76 J/m² too high on average, most of all on nitrides, SiC and diamond, and their differences were worse than predicting none (1.04 against 0.54 J/m²). The dipole is unchecked. Where two metals' barriers were calculated to differ by 0.65 eV or more, the measured difference was typically a third of that, so a ranking of metals is the calculation's, and may not hold in real contacts. The 25 electron barriers that were calculated at 0.6 eV or less, with 1.5 eV or more for holes, were 0.5 eV too low on average. About a fifth of the library was added after this comparison: most of its magnets, ordered alloys and semimetals, every crystal of over 24 atoms, and those with Pr, Nd or a noble gas. Eleven electron barriers with those metals, seven of them Cr's, were then 0.77 eV off, or 0.43 without Cr on BN, which was 2.2 eV too low. Three more were stopped unfinished.", "properties": {"electron barrier": {"bar": "missed, with an error in a change of substrate of 0.63 eV, against a bar of 0.40 and 1.31 for predicting no change", "least_change_taken_as_resolved": "0.65 eV"}, "hole barrier": {"bar": "missed, with an error in a change of substrate of 0.80 eV, against a bar of 0.40 and 1.71 for predicting no change", "least_change_taken_as_resolved": "0.8 eV"}}, "failed": {"a barrier's change between two metals on one substrate": "an error of 0.44 eV, against a bar of 0.40 and 0.38 for predicting no change", "work of separation": "an error in a change of 1.04 J/m², against a bar of 0.45 and 0.54 for predicting no change"}}, "known_limit": "Against measurements of liquid metals on crystals with a gap, this method's works of separation did worse than predicting no change. They are those of ideal, clean faces, and can be many times the measured ones, above all on diamond, SiC and nitrides.", "warnings": ["Nothing tests how far the two crystals would react in time, or whether this interface could be grown. Other faces, endings or oxygen contents can give very different values."], "substrate": {"formula": "HfSiO4", "space_group": "I4_1/amd", "lattice_lengths_A": [6.557, 6.557, 5.963], "face": "(110)", "cells_in_the_ending": 1, "outer_planes_before_relaxing": "O₂, HfSi at 0.9 Å, O₂ at 1.7 Å, O₂ at 2.3 Å", "on_the_relaxed_bare_face": "each element's outermost atom lies at a depth of 0.0 Å for O, 0.8 Å for Si and 1.0 Å for Hf", "hse06_gap_eV": 7.29, "r2scan_rvv10_gap_without_spin_orbit_coupling_eV": 6.06, "spin_orbit_coupling_included": true, "bare_ionisation_energy_eV": 9.47, "bare_electron_affinity_eV": 2.18}, "film": {"formula": "Sr2Nb5O9", "space_group": "P4/mmm", "lattice_lengths_A": [4.14, 4.14, 12.001], "face": "(001)", "cells_in_the_ending": 1, "outer_planes_before_relaxing": "NbO₂, Nb₂O at 2.1 Å", "on_the_relaxed_bare_face": "each element's outermost atom lies at a depth of 0.0 Å for O, 0.1 Å for Nb and 6.0 Å for Sr", "note": "The lattice lengths are the unstrained crystal's, and the bare levels the strained film's.", "bare_work_function_eV": 2.78}, "fit": "5 cells of Sr₂Nb₅O₉(001) on 3 of HfSiO₄(110), with [110] along [001], in 82.9 Å² and 224 atoms; the film is strained by +1.8% and −5.0% in the plane and +1.1% along its normal", "values": {"electron_barrier_eV": 1.43, "hole_barrier_eV": 5.86, "work_of_separation_J_per_m2": 0.78, "shortest_distance_across_A": 2.3, "interface_dipole_eV": -0.83}, "standard_errors": {}, "definitions": {"electron_barrier_eV": "The substrate's conduction edge less the Fermi level.", "hole_barrier_eV": "The Fermi level less the substrate's valence edge.", "work_of_separation_J_per_m2": "The energy to part the interface into two relaxed slabs, with the film still strained.", "shortest_distance_across_A": "The shortest distance between an atom of the substrate and one of the film.", "interface_dipole_eV": "How far joining raises the film's levels against the substrate's, from where a common vacuum level puts them."}, "search": ["the learned potential PET-MAD, with D3's dispersion, relaxed 32 placings of 2 pairs of endings, and has a work of separation of 1.15 J/m² for this one", "HfSiO₄ ends, before relaxing and in one cell of its face, in O₂, HfSi at 0.9 Å, O₂ at 1.7 Å, O₂ at 2.3 Å", "Sr₂Nb₅O₉ ends, before relaxing and in one cell of its face, in NbO₂, Nb₂O at 2.1 Å"], "other_endings": ["in the same DFT with Sr₂Nb₅O₉ ending in SrO, NbO₂ at 2.0 Å, which ranks 0.04 J/m² behind: electron barrier 1.31 eV, hole barrier 5.98 eV, dipole −1.69 eV and work of separation 0.74 J/m², with a bare work function of 1.80 eV for Sr₂Nb₅O₉ and Sr–O nearest across (its joined cell's furthest atom, of Sr, moved 0.58 Å)"], "bonding": "shortest distance across 2.30 Å (Nb–O, the film's atom first); contacts within 1.17 times their covalent radii and 0.7 Å of both atoms' shortest: Nb–O 4.8 per nm² at 2.30–2.31 Å", "structure": {"cell_A": [[3.225, 5.015, 0.0], [-13.312, 5.015, 0.0], [0.0, 0.0, 44.8]], "symbols": "O O Hf Si O O O O Hf Si O O O O Hf Si O O O O Hf Si O O O O Hf Si O O O O Hf Si O O O O Hf Si O O O O Hf Si O O O O Hf Si O O O O Hf Si O O O O Hf Si O O O O Hf Si O O O O Hf Si O O O O Hf Si O O O O Hf Si O O O O Hf Si O O O O Hf Si O O O O Hf Si O O O O Hf Si O O O O Hf Si O O O O Hf Si O O O O Hf Si O O O O Hf Si O O O O Hf Si O O Sr O Nb O O O Sr O O Nb Nb Nb O Nb O O Sr O Nb O O O Sr O O Nb Nb Nb O Nb O O Sr O Nb O O O Sr O O Nb Nb Nb O Nb O O Sr O Nb O O O Sr O O Nb Nb Nb O Nb O O Sr O Nb O O O Sr O O Nb Nb Nb O Nb O O", "substrate_atoms": 144, "positions_from_the_learned_potential_A": [[-3.63, 6.09, 7.15], [-8.72, 8.94, 7.13], [-5.05, 5.01, 8.19], [-3.43, 7.52, 7.93], [-4.78, 7.23, 8.88], [-7.61, 7.83, 8.9], [-6.48, 5.44, 9.58], [-9.13, 4.59, 9.59], [-6.19, 7.52, 10.4], [-2.29, 5.02, 10.43], [-7.93, 6.38, 11.29], [-7.66, 3.65, 11.28], [-7.19, 8.67, 11.88], [-5.18, 6.38, 11.87], [-6.66, 2.51, 12.74], [-5.04, 5.02, 12.74], [-11.86, 4.57, 13.6], [-3.74, 5.46, 13.6], [-4.88, 7.96, 14.2], [-7.49, 7.08, 14.2], [-2.29, 5.02, 15.06], [-6.19, 7.52, 15.06], [-9.55, 3.88, 15.92], [-6.05, 6.15, 15.92], [-3.29, 6.15, 16.52], [-9.08, 8.89, 16.52], [-5.04, 5.02, 17.38], [-6.66, 2.51, 17.38], [-4.74, 7.08, 18.23], [-7.64, 7.96, 18.23], [-6.5, 5.46, 18.84], [-9.1, 4.57, 18.84], [-6.19, 7.52, 19.69], [-2.29, 5.02, 19.69], [-7.92, 6.36, 20.59], [-7.68, 3.67, 20.6], [-7.17, 8.64, 21.2], [-5.21, 6.41, 21.2], [-3.44, 7.52, 21.99], [-5.08, 5.02, 22.0], [-11.85, 4.58, 22.84], [-3.76, 5.45, 22.84], [-4.84, 7.89, 23.63], [-7.53, 7.16, 23.63], [-7.8, 5.01, 24.27], [-6.19, 7.52, 24.53], [-9.37, 3.96, 25.31], [-6.24, 6.06, 25.31], [-9.14, 6.09, 7.15], [-0.93, 3.93, 7.13], [-10.56, 5.01, 8.19], [-8.94, 7.52, 7.93], [-10.29, 7.23, 8.88], [0.19, 2.81, 8.9], [-11.99, 5.44, 9.58], [1.9, 4.59, 9.59], [1.61, 2.51, 10.4], [-7.8, 5.02, 10.43], [-0.13, 1.36, 11.29], [-9.95, 8.67, 11.28], [0.61, 3.65, 11.88], [-10.69, 6.38, 11.87], [-8.94, 7.52, 12.74], [-10.56, 5.02, 12.74], [-0.84, 4.57, 13.6], [-9.25, 5.46, 13.6], [-10.4, 7.96, 14.2], [0.31, 2.07, 14.2], [-7.8, 5.02, 15.06], [1.61, 2.51, 15.06], [1.47, 3.88, 15.92], [-11.56, 6.15, 15.92], [-8.8, 6.15, 16.52], [-1.28, 3.88, 16.52], [-10.56, 5.02, 17.38], [-8.94, 7.52, 17.38], [-10.25, 7.08, 18.23], [0.16, 2.95, 18.23], [-12.01, 5.46, 18.84], [1.92, 4.57, 18.84], [1.61, 2.51, 19.69], [-7.8, 5.02, 19.69], [-0.13, 1.34, 20.62], [-9.95, 8.67, 20.58], [0.6, 3.64, 21.24], [-10.65, 6.36, 21.15], [-8.93, 7.52, 21.99], [-10.52, 5.01, 22.0], [-0.84, 4.59, 22.97], [-9.23, 5.43, 22.9], [-10.38, 7.86, 23.44], [0.28, 2.19, 23.66], [-13.21, 5.01, 24.24], [-11.59, 7.44, 24.48], [2.09, 3.76, 25.42], [-11.69, 5.99, 25.21], [-1.34, 1.08, 7.15], [-6.44, 3.93, 7.13], [0.47, 5.01, 8.19], [-1.14, 2.51, 7.93], [-2.49, 2.21, 8.88], [-5.32, 2.81, 8.9], [-0.97, 5.44, 9.58], [-3.61, 4.59, 9.59], [-3.9, 2.51, 10.4], [-0.0, 0.0, 10.43], [-2.42, 6.38, 11.29], [-2.15, 3.65, 11.28], [-4.91, 3.65, 11.88], [-2.89, 1.36, 11.87], [-1.14, 2.51, 12.74], [0.47, 5.02, 12.74], [-6.35, 4.57, 13.6], [1.77, 5.46, 13.6], [-2.6, 2.95, 14.2], [-5.2, 2.07, 14.2], [3.22, 5.02, 15.06], [-3.9, 2.51, 15.06], [-4.04, 3.88, 15.92], [-0.54, 6.15, 15.92], [-1.0, 1.14, 16.52], [-6.8, 3.88, 16.52], [0.47, 5.02, 17.38], [-1.14, 2.51, 17.38], [-2.45, 2.07, 18.23], [-5.35, 2.95, 18.23], [-0.98, 5.46, 18.84], [-3.59, 4.57, 18.84], [-3.9, 2.51, 19.69], [3.22, 5.02, 19.69], [-2.43, 6.38, 20.57], [-2.16, 3.67, 20.62], [-4.95, 3.67, 21.15], [-2.89, 1.37, 21.24], [-1.14, 2.51, 22.07], [0.47, 5.01, 22.08], [-6.37, 4.6, 22.9], [1.77, 5.45, 22.98], [-2.57, 2.83, 23.66], [-5.22, 2.18, 23.44], [-2.39, 5.01, 24.24], [-4.01, 2.59, 24.48], [-3.91, 4.04, 25.21], [-1.15, 6.27, 25.42], [-12.11, 6.04, 37.38], [-10.53, 8.5, 37.67], [-10.51, 8.53, 35.69], [-10.15, 6.52, 35.7], [0.82, 3.01, 35.7], [-10.52, 8.52, 33.73], [-12.12, 6.03, 33.52], [-10.13, 6.52, 31.75], [0.83, 3.01, 31.8], [-10.5, 8.52, 31.63], [-10.14, 6.49, 29.55], [0.82, 3.01, 29.62], [-12.12, 6.01, 29.71], [-10.58, 8.54, 27.55], [-10.14, 6.54, 27.48], [0.8, 2.97, 27.57], [-3.48, 4.03, 37.38], [-1.9, 6.5, 37.67], [-1.88, 6.52, 35.69], [-1.51, 4.51, 35.7], [-3.86, 6.02, 35.7], [-1.89, 6.51, 33.73], [-3.48, 4.02, 33.52], [-1.52, 4.52, 31.78], [-3.86, 6.02, 31.75], [-1.89, 6.53, 31.62], [-1.52, 4.51, 29.6], [-3.87, 6.02, 29.54], [-3.5, 4.02, 29.71], [-1.82, 6.51, 27.55], [-1.52, 4.5, 27.51], [-3.83, 6.04, 27.45], [0.47, 5.04, 37.38], [-1.17, 2.48, 37.67], [-1.15, 2.51, 35.69], [-0.79, 0.5, 35.7], [-3.13, 2.01, 35.7], [-1.16, 2.5, 33.73], [0.47, 5.03, 33.52], [-0.78, 0.5, 31.79], [-3.13, 2.01, 31.8], [-1.15, 2.51, 31.64], [-0.78, 0.5, 29.6], [-3.12, 2.02, 29.62], [0.46, 5.02, 29.74], [-1.15, 2.51, 27.66], [-0.79, 0.53, 27.51], [-3.11, 2.05, 27.58], [-8.16, 7.04, 37.38], [-9.8, 4.49, 37.67], [-9.78, 4.52, 35.69], [-6.19, 7.52, 35.7], [-8.54, 9.03, 35.7], [-9.79, 4.51, 33.73], [-8.16, 7.03, 33.52], [-6.19, 7.52, 31.77], [-8.53, 9.02, 31.75], [-9.78, 4.51, 31.61], [-6.19, 7.52, 29.56], [-8.51, 9.03, 29.54], [-8.17, 7.02, 29.65], [-9.81, 4.52, 27.47], [-6.2, 7.53, 27.55], [-8.56, 9.02, 27.45], [-7.43, 3.03, 37.38], [-5.85, 5.49, 37.67], [-5.83, 5.52, 35.69], [-5.47, 3.51, 35.7], [-7.81, 5.02, 35.7], [-5.84, 5.51, 33.73], [-7.44, 3.02, 33.52], [-5.48, 3.51, 31.75], [-7.81, 5.02, 31.73], [-5.84, 5.52, 31.61], [-5.47, 3.53, 29.55], [-7.81, 5.02, 29.5], [-7.44, 3.01, 29.65], [-5.8, 5.53, 27.47], [-5.48, 3.5, 27.47], [-7.81, 5.02, 27.41]], "relaxed_positions_A": [[-3.63, 6.09, 7.15], [-8.72, 8.94, 7.13], [-5.05, 5.01, 8.19], [-3.43, 7.52, 7.93], [-4.78, 7.23, 8.88], [-7.61, 7.83, 8.9], [-6.48, 5.44, 9.58], [-9.13, 4.59, 9.59], [-6.19, 7.52, 10.4], [-2.29, 5.02, 10.43], [-7.93, 6.38, 11.29], [-7.66, 3.65, 11.28], [-7.19, 8.67, 11.88], [-5.18, 6.38, 11.87], [-6.66, 2.51, 12.74], [-5.04, 5.02, 12.74], [-11.86, 4.57, 13.6], [-3.74, 5.46, 13.6], [-4.88, 7.96, 14.2], [-7.49, 7.08, 14.2], [-2.29, 5.02, 15.06], [-6.19, 7.52, 15.06], [-9.55, 3.88, 15.92], [-6.05, 6.15, 15.92], [-3.29, 6.15, 16.52], [-9.08, 8.89, 16.52], [-5.04, 5.02, 17.38], [-6.66, 2.51, 17.38], [-4.74, 7.08, 18.23], [-7.64, 7.96, 18.23], [-6.5, 5.46, 18.84], [-9.1, 4.57, 18.84], [-6.19, 7.52, 19.69], [-2.29, 5.02, 19.69], [-7.93, 6.38, 20.56], [-7.67, 3.65, 20.56], [-7.16, 8.65, 21.17], [-5.21, 6.4, 21.17], [-3.44, 7.52, 22.01], [-5.07, 5.02, 22.0], [-11.87, 4.58, 22.82], [-3.73, 5.45, 22.82], [-4.83, 7.89, 23.59], [-7.54, 7.16, 23.59], [-7.8, 5.02, 24.29], [-6.19, 7.52, 24.48], [-9.39, 3.97, 25.22], [-6.21, 6.06, 25.22], [-9.14, 6.09, 7.15], [-0.93, 3.93, 7.13], [-10.56, 5.01, 8.19], [-8.94, 7.52, 7.93], [-10.29, 7.23, 8.88], [0.19, 2.81, 8.9], [-11.99, 5.44, 9.58], [1.9, 4.59, 9.59], [1.61, 2.51, 10.4], [-7.8, 5.02, 10.43], [-0.13, 1.36, 11.29], [-9.95, 8.67, 11.28], [0.61, 3.65, 11.88], [-10.69, 6.38, 11.87], [-8.94, 7.52, 12.74], [-10.56, 5.02, 12.74], [-0.84, 4.57, 13.6], [-9.25, 5.46, 13.6], [-10.4, 7.96, 14.2], [0.31, 2.07, 14.2], [-7.8, 5.02, 15.06], [1.61, 2.51, 15.06], [1.47, 3.88, 15.92], [-11.56, 6.15, 15.92], [-8.8, 6.15, 16.52], [-1.28, 3.88, 16.52], [-10.56, 5.02, 17.38], [-8.94, 7.52, 17.38], [-10.25, 7.08, 18.23], [0.16, 2.95, 18.23], [-12.01, 5.46, 18.84], [1.92, 4.57, 18.84], [1.61, 2.51, 19.69], [-7.8, 5.02, 19.69], [-0.14, 1.36, 20.57], [-9.94, 8.66, 20.54], [0.61, 3.65, 21.18], [-10.67, 6.36, 21.13], [-8.93, 7.53, 22.01], [-10.53, 5.01, 22.0], [-0.85, 4.58, 22.91], [-9.21, 5.44, 22.86], [-10.37, 7.86, 23.43], [0.29, 2.19, 23.58], [-13.24, 5.03, 24.28], [-11.62, 7.47, 24.44], [1.97, 3.81, 25.34], [-11.68, 6.01, 25.14], [-1.34, 1.08, 7.15], [-6.44, 3.93, 7.13], [0.47, 5.01, 8.19], [-1.14, 2.51, 7.93], [-2.49, 2.21, 8.88], [-5.32, 2.81, 8.9], [-0.97, 5.44, 9.58], [-3.61, 4.59, 9.59], [-3.9, 2.51, 10.4], [-0.0, 0.0, 10.43], [-2.42, 6.38, 11.29], [-2.15, 3.65, 11.28], [-4.91, 3.65, 11.88], [-2.89, 1.36, 11.87], [-1.14, 2.51, 12.74], [0.47, 5.02, 12.74], [-6.35, 4.57, 13.6], [1.77, 5.46, 13.6], [-2.6, 2.95, 14.2], [-5.2, 2.07, 14.2], [3.22, 5.02, 15.06], [-3.9, 2.51, 15.06], [-4.04, 3.88, 15.92], [-0.54, 6.15, 15.92], [-1.0, 1.14, 16.52], [-6.8, 3.88, 16.52], [0.47, 5.02, 17.38], [-1.14, 2.51, 17.38], [-2.45, 2.07, 18.23], [-5.35, 2.95, 18.23], [-0.98, 5.46, 18.84], [-3.59, 4.57, 18.84], [-3.9, 2.51, 19.69], [3.22, 5.02, 19.69], [-2.44, 6.39, 20.54], [-2.15, 3.65, 20.57], [-4.93, 3.67, 21.13], [-2.9, 1.36, 21.18], [-1.14, 2.51, 22.06], [0.47, 5.02, 22.05], [-6.39, 4.59, 22.86], [1.79, 5.45, 22.91], [-2.57, 2.82, 23.58], [-5.23, 2.17, 23.43], [-2.36, 5.0, 24.28], [-3.98, 2.56, 24.44], [-3.92, 4.02, 25.14], [-1.04, 6.22, 25.34], [-12.11, 6.04, 37.3], [-10.52, 8.5, 37.58], [-10.51, 8.53, 35.61], [-10.14, 6.52, 35.62], [0.82, 3.01, 35.62], [-10.51, 8.52, 33.64], [-12.11, 6.03, 33.43], [-10.13, 6.52, 31.68], [0.83, 3.01, 31.71], [-10.5, 8.52, 31.54], [-10.14, 6.52, 29.48], [0.83, 3.01, 29.54], [-12.12, 6.02, 29.59], [-10.57, 8.54, 27.48], [-10.13, 6.54, 27.42], [0.8, 2.98, 27.5], [-3.47, 4.04, 37.3], [-1.89, 6.5, 37.58], [-1.87, 6.52, 35.61], [-1.51, 4.51, 35.62], [-3.85, 6.02, 35.62], [-1.88, 6.51, 33.64], [-3.48, 4.02, 33.43], [-1.51, 4.52, 31.69], [-3.86, 6.02, 31.67], [-1.89, 6.53, 31.54], [-1.51, 4.52, 29.51], [-3.85, 6.02, 29.48], [-3.49, 4.02, 29.59], [-1.81, 6.51, 27.48], [-1.52, 4.5, 27.42], [-3.83, 6.03, 27.4], [0.48, 5.04, 37.3], [-1.16, 2.48, 37.58], [-1.15, 2.51, 35.61], [-0.78, 0.5, 35.62], [-3.13, 2.01, 35.62], [-1.15, 2.5, 33.64], [0.47, 5.03, 33.43], [-0.78, 0.5, 31.69], [-3.13, 2.01, 31.71], [-1.15, 2.51, 31.55], [-0.78, 0.5, 29.51], [-3.13, 2.01, 29.54], [0.46, 5.02, 29.61], [-1.15, 2.51, 27.5], [-0.78, 0.52, 27.42], [-3.1, 2.04, 27.5], [-8.15, 7.04, 37.3], [-9.8, 4.49, 37.58], [-9.78, 4.52, 35.61], [-6.19, 7.52, 35.62], [-8.53, 9.03, 35.62], [-9.79, 4.51, 33.64], [-8.16, 7.03, 33.43], [-6.19, 7.52, 31.68], [-8.52, 9.03, 31.67], [-9.77, 4.51, 31.52], [-6.19, 7.52, 29.48], [-8.53, 9.03, 29.48], [-8.17, 7.02, 29.55], [-9.81, 4.51, 27.43], [-6.19, 7.52, 27.46], [-8.55, 9.02, 27.4], [-7.43, 3.03, 37.3], [-5.84, 5.49, 37.58], [-5.83, 5.52, 35.61], [-5.46, 3.51, 35.62], [-7.81, 5.02, 35.62], [-5.83, 5.51, 33.64], [-7.43, 3.02, 33.43], [-5.47, 3.52, 31.68], [-7.8, 5.02, 31.63], [-5.84, 5.52, 31.52], [-5.46, 3.52, 29.48], [-7.8, 5.02, 29.41], [-7.44, 3.02, 29.55], [-5.79, 5.52, 27.43], [-5.48, 3.5, 27.42], [-7.8, 5.02, 27.29]], "largest_force_eV_per_A": 0.038}, "run_times": ["structure search with the learned potential PET-MAD and D3 (224 atoms): 533 s on 16 vCPUs (Intel Xeon).", "r²SCAN+rVV10 potentials and edges of a bulk crystal in our DFT code (12 atoms): 7 s on 16 vCPUs (AMD EPYC).", "HSE06 band edges of a bulk crystal in our DFT code (12 atoms): 29 s on 16 vCPUs (Intel Xeon).", "r²SCAN+rVV10 relaxation of a slab in our DFT code, 2 runs (144 to 224 atoms): 291 to 2,649 s each on 16 vCPUs (AMD EPYC).", "r²SCAN+rVV10 single point of a slab in our DFT code, 2 runs (144 to 224 atoms): 157 to 633 s each on 16 vCPUs (AMD EPYC).", "r²SCAN+rVV10 relaxation of a slab in our DFT code, 5 runs (80 to 224 atoms): 427 to 7,632 s each on 16 vCPUs (AMD EPYC, Intel Xeon).", "r²SCAN+rVV10 single point of a slab in our DFT code, 3 runs (80 to 224 atoms): 178 to 2,830 s each on 16 vCPUs (AMD EPYC, Intel Xeon)."]}